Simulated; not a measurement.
{"title": "Ordered monolayers of R–PO(OH)₂ (R = 1H,1H,2H,2H-perfluorodecyl) on bare tetragonal SrTiO₃(001), SrO-ended", "method": "Plane-wave PAW DFT in VASP 6.6.1, at 0 K with no vibrations. rev-vdW-DF2 relaxed the structures, and r²SCAN+rVV10, optB88-vdW and BEEF-vdW are single points on those. The three vdW-DFs use VASP's recommended PAW datasets at 500 eV, and r²SCAN+rVV10 harder ones at 600 eV. The single points have real-space projectors, a dipole correction and on a metal a finer mesh of k-points than the relaxations. Smearing is Gaussian, of 0.15 eV on a metal and otherwise 0.03, and energies are extrapolated to none. At each density, rigid molecules with extended chains were packed from random starts, the learned potential PET-MAD-S with D3 relaxed and varied the best of those, and DFT relaxed the lowest few. The free molecule is the lowest of up to four conformers, with its chain extended. A second search on the potential began from the lowest arrangements of the heads and their protons that it had found with ethyl tails.", "known_errors": "This kind of calculation missed our marks against measured monolayers, each of which was compared at its measured density, or else at the one with the lowest energy per molecule. For 33 layers the change of work function was off by 0.5 to 0.6 eV (69 to 87%, by the functional), mostly too negative, which is about as poor as guessing one value. Only 8 of those were measured from a clean face, and there rev-vdW-DF2 was off by 0.4 eV (56%). The tilts of 22 were off by 23° (109%), mostly too large. The thicknesses of 13 were off by 18%, and the densities of 18 by 19%, both mostly too small. The energies are unchecked. A second, harder search of 55 random layers found a packing over 0.1 eV lower for 3 of them, by up to 0.3 eV (16%). It moved their changes of work function, which depend strongly on the packing, by about 0.14 eV (12%) on average, and by up to 1.6 eV. Finer k-points moved 16 layers' energies by at most 0.02 eV (0.3% on average). The layer is a perfect crystal with at most three molecules in its cell, on a flat face. So small a cell can space the heads unevenly, which overstates a layer's crowding. A real layer has disordered chains, domains and pinholes, and may rebuild the face, as thiolates do on Cu, Ag and Au by binding adatoms. The search started from the stated form of the head, with acidic protons free to move, so another form may be lower. No barrier to forming the layer, or to its falling apart, was calculated. The energies leave out the entropy that a gas loses on binding, and any solvent, so they don't by themselves say which density forms. ", "face": {"name": "bare tetragonal SrTiO₃(001), SrO-ended", "made": "The slab was cut from the bulk crystal, with 5 planes, of which the lowest 2 are held. Its back is bare and relaxed. It keeps the lattice constants of r²SCAN+rVV10, and was relaxed again in each layer's own cell.", "caveat": "This slab is the plain cut of the crystal's low-temperature form, and leaves out any reconstruction of the real face.", "known_error": "This slab is thin: with four more planes, one layer's change of work function grew by 0.29 eV (12%), and the energy moved by at most 0.05 eV (4%). "}, "molecule": {"formula": "C₁₀H₆F₁₇O₃P", "smiles": "OP(=O)(O)CCC(F)(F)C(F)(F)C(F)(F)C(F)(F)C(F)(F)C(F)(F)C(F)(F)C(F)(F)F", "R": "1H,1H,2H,2H-perfluorodecyl"}, "equation": "R–PO(OH)₂ → RPO₃H* + H*", "notation": "* marks what is on the face, and a negative energy is downhill from the clean face and the gas. The H* is on one of the face's anions. A tilt is from the face's normal, and the thickness runs from the clean face's highest atom to each molecule's highest, both other than H, and is averaged over the cell's molecules. The change of work function is that of the vacuum level over the face, against that under the slab. It leaves out band bending.", "layers": [{"molecules_per_nm²": 3.3, "area_per_molecule_Å²": 30.3, "molecules_in_the_cell": 1, "k_points": "3×3", "energy_of_the_equation_per_molecule_eV": {"rev-vdW-DF2": -3.65, "r²SCAN+rVV10": -3.95, "optB88-vdW": -4.32, "BEEF-vdW": -3.84}, "energy_per_area_in_rev-vdW-DF2_eV_per_nm²": -12.0, "change_of_work_function_eV": {"rev-vdW-DF2": 3.02, "r²SCAN+rVV10": 3.19, "optB88-vdW": 3.06, "BEEF-vdW": 3.19}, "tilt_of_each_tail_degrees": [32], "thickness_Å": 14.9, "gauche_bonds_within_the_cell's_tails": 0, "each_molecule's_bonds_to_the_face_Å": ["O–Sr 2.44, O–Sr 2.47, O–Sr 2.58, O–Sr 2.69, O–Sr 3.14"], "packings_relaxed_with_the_potential": 239, "DFT's_other_packings_above_it_eV_per_molecule": [0.17, 0.18], "notes_on_the_results": {"doubts": ["Protons moved as it relaxed. In each cell the molecules have given 2 to the face, where by the equation they give 1. The values are of the relaxed structure.", "One of the face's Sr has moved by 2.3 Å under the layer, and the values include that change of the face."]}}, {"molecules_per_nm²": 2.2, "area_per_molecule_Å²": 45.4, "molecules_in_the_cell": 2, "k_points": "2×2", "energy_of_the_equation_per_molecule_eV": {"rev-vdW-DF2": -4.01, "r²SCAN+rVV10": -4.42, "optB88-vdW": -4.62, "BEEF-vdW": -4.0}, "energy_per_area_in_rev-vdW-DF2_eV_per_nm²": -8.8, "change_of_work_function_eV": {"rev-vdW-DF2": 2.39, "r²SCAN+rVV10": 2.57, "optB88-vdW": 2.42, "BEEF-vdW": 2.52}, "tilt_of_each_tail_degrees": [56, 55], "thickness_Å": 11.2, "gauche_bonds_within_the_cell's_tails": 1, "each_molecule's_bonds_to_the_face_Å": ["O–Sr 2.57, O–Sr 2.64, O–Sr 2.65, O–Sr 2.67, O–Sr 2.70, O–Sr 3.07", "O–Sr 2.52, O–Sr 2.54, O–Sr 2.55, O–Sr 2.61, F–Sr 2.87, O–Sr 2.88, F–Sr 3.01"], "packings_relaxed_with_the_potential": 448, "DFT's_other_packings_above_it_eV_per_molecule": [0.0, 0.0, 0.04, 0.15, 0.18], "notes_on_the_results": {"doubts": ["Protons moved as it relaxed. In each cell the molecules have given 4 to the face, where by the equation they give 2. The values are of the relaxed structure.", "One of the face's Sr has moved by 1.3 Å under the layer, and the values include that change of the face."]}}, {"molecules_per_nm²": 1.65, "area_per_molecule_Å²": 60.6, "molecules_in_the_cell": 1, "k_points": "3×2", "energy_of_the_equation_per_molecule_eV": {"rev-vdW-DF2": -3.95, "r²SCAN+rVV10": -4.46, "optB88-vdW": -4.68, "BEEF-vdW": -3.85}, "energy_per_area_in_rev-vdW-DF2_eV_per_nm²": -6.5, "change_of_work_function_eV": {"rev-vdW-DF2": 2.16, "r²SCAN+rVV10": 2.35, "optB88-vdW": 2.18, "BEEF-vdW": 2.24}, "tilt_of_each_tail_degrees": [74], "thickness_Å": 8.7, "gauche_bonds_within_the_cell's_tails": 1, "each_molecule's_bonds_to_the_face_Å": ["O–Sr 2.47, O–Sr 2.53, O–Sr 2.59, O–Sr 2.62, O–Sr 2.68"], "packings_relaxed_with_the_potential": 239, "DFT's_other_packings_above_it_eV_per_molecule": [0.01], "notes_on_the_results": {"doubts": ["Protons moved as it relaxed. In each cell the molecules have given 2 to the face, where by the equation they give 1. The values are of the relaxed structure."]}}], "between_the_densities": {"molecules_per_nm²_with_the_lowest_energy_per_molecule": {"rev-vdW-DF2": 2.2, "r²SCAN+rVV10": 1.65, "optB88-vdW": 1.65, "BEEF-vdW": 2.2}, "one_density_is_within_0.05_eV_of_the_lowest_in_every_method": false, "energy_of_each_added_molecule_eV": {"from 1.65 to 2.20 per nm²": {"rev-vdW-DF2": -4.2, "r²SCAN+rVV10": -4.3, "optB88-vdW": -4.5, "BEEF-vdW": -4.4}, "from 2.20 to 3.30 per nm²": {"rev-vdW-DF2": -2.9, "r²SCAN+rVV10": -3.0, "optB88-vdW": -3.7, "BEEF-vdW": -3.5}}, "note": "An added molecule's energy is a small difference between two layers, which magnifies their errors several times."}, "structure_of_one_layer": {"molecules_per_nm²": 3.3, "cell_Å": [[5.502, 0.0, 0.0], [0.0, 5.502, 0.0], [0.0, 0.0, 42.0]], "atoms_Å": ["Sr 2.75 0.00 1.19 held", "Sr 5.50 2.75 1.19 held", "O 5.50 0.00 1.00 held", "O 2.75 2.75 1.00 held", "Ti 2.75 2.75 2.92 held", "Ti 5.50 0.00 2.92 held", "O 1.31 1.44 2.95 held", "O 4.19 4.06 2.96 held", "O 4.06 1.31 2.96 held", "O 1.44 4.19 2.95 held", "Sr 5.49 2.74 4.96", "Sr 2.73 0.00 5.06", "O 2.72 2.72 4.95", "O 0.05 0.04 4.95", "Ti 5.45 -0.02 6.88", "Ti 2.72 2.75 6.87", "O 4.14 4.13 6.82", "O 1.42 1.36 7.02", "O 1.34 4.07 6.87", "O 4.20 1.43 6.86", "Sr 3.46 -0.86 10.76", "Sr 5.51 2.72 8.63", "O 5.29 -0.14 9.02", "O 2.90 2.96 8.97", "O -0.11 2.79 11.10", "P 1.15 2.11 11.69", "O 1.78 1.09 10.65", "O 2.19 3.12 12.17", "C 0.60 1.01 13.03", "C -0.36 1.63 14.05", "C -0.95 0.53 14.90", "F 0.03 -0.32 15.37", "F -1.80 -0.26 14.11", "C -1.77 1.04 16.12", "F -1.02 1.98 16.77", "F -2.90 1.66 15.63", "C -2.21 -0.05 17.17", "F -1.08 -0.63 17.67", "F -2.95 -0.99 16.51", "C -3.04 0.50 18.38", "F -2.30 1.47 19.01", "F -4.18 1.07 17.90", "C -3.43 -0.59 19.45", "F -4.19 -1.54 18.84", "F -2.29 -1.17 19.92", "C -4.23 -0.03 20.68", "F -5.37 0.56 20.23", "F -3.46 0.91 21.31", "C -4.62 -1.11 21.75", "F -5.44 -2.03 21.18", "F -3.49 -1.73 22.20", "C -5.36 -0.54 23.01", "F -4.55 0.28 23.72", "F -6.47 0.14 22.66", "F -5.71 -1.58 23.80", "H 0.59 0.14 9.54", "H 1.50 0.62 13.53", "H 0.14 0.14 12.54", "H -1.19 2.17 13.56", "H 0.17 2.35 14.69", "H 2.65 2.15 9.50"]}, "run_times": ["rev-vdW-DF2 relaxation of a molecule in VASP, with the learned potential PET-MAD-S choosing the steps, 3 runs (37 atoms): 749 to 2,086 s each on 32 vCPUs (AMD EPYC).", "single points of a molecule in VASP, in rev-vdW-DF2, optB88-vdW, BEEF-vdW (37 atoms): 1,159 s on 32 vCPUs (AMD EPYC).", "single points of a molecule in VASP, in r²SCAN+rVV10 (37 atoms): 684 s on 32 vCPUs (AMD EPYC).", "search over packings with the learned potential PET-MAD-S and D3, 20 runs (37 to 85 atoms): 183 to 926 s each on 16 vCPUs (AMD EPYC, Intel Xeon).", "rev-vdW-DF2 relaxation in VASP, with the learned potential PET-MAD-S choosing the steps, 13 runs (61 to 146 atoms): 399 to 4,191 s each on 32 vCPUs (AMD EPYC, Intel Xeon).", "rev-vdW-DF2 relaxation in VASP, with the learned potential PET-MAD-S choosing the steps, 4 runs (24 to 48 atoms): 624 to 1,078 s each on 16 vCPUs (AMD EPYC, Intel Xeon).", "single points in VASP, in rev-vdW-DF2, optB88-vdW, BEEF-vdW, 4 runs (61 to 146 atoms): 345 to 3,070 s each on 32 vCPUs (AMD EPYC, Intel Xeon).", "single points in VASP, in r²SCAN+rVV10, 6 runs (24 to 146 atoms): 403 to 3,997 s each on 32 vCPUs (AMD EPYC, Intel Xeon).", "single points in VASP, in rev-vdW-DF2, with spin, 3 runs (61 to 146 atoms): 402 to 2,584 s each on 32 vCPUs (AMD EPYC, Intel Xeon).", "single points in VASP, in rev-vdW-DF2, optB88-vdW, BEEF-vdW, 2 runs (24 to 48 atoms): 655 to 1,416 s each on 16 vCPUs (AMD EPYC).", "search over packings with the learned potential PET-MAD-S and D3, 11 runs (98 to 146 atoms): 1,026 to 3,584 s each on 32 vCPUs (AMD EPYC, Intel Xeon)."]}